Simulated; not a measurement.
{"material": "Pm-3m ScAl₃(111) on P6₃/mmc WS₂(0001)", "family": "metals on semiconductors and insulators", "design": {"substrate": "WS2", "film": "ScAl3", "fit": 1}, "method": "One abrupt interface between two stoichiometric slabs in vacuum, at 0 K, with the film strained to the substrate. Indices are on the axes of each space group's standard setting. Each crystal was relaxed beforehand in r²SCAN+rVV10 in VASP. The learned potential PET-MAD ranked its faces and endings, and with D3 chose the arrangement, and but for magnetic metals and some other magnets set the film's thinning and inner displacements and each slab's far face, which DFT holds as they are. r²SCAN+rVV10 in our DFT code (PAW, 480 eV, dipole correction) relaxed up to 6 Å on each side of the interface, and the same atoms of each slab alone, for up to three pairs of endings. The values are those of the pair with the highest work of separation less the cost of its two cuts, which is the potential's less what the bare slabs gain in DFT. Band edges are those of the unstrained bulk crystals in HSE06, plus any spin–orbit shift from r²SCAN in VASP, lined up by the atoms' potentials in each slab's middle, and followed to the interface along any field there.", "check_against_measurements": {"summary": "The barriers were compared with published measurements on 249 pairs, whatever face was measured and with a pair's two barriers related by its measured gap, and were 0.45 eV off for electrons and 0.53 for holes (root mean square), with the largest misses on wide gaps. Their differences between two substrates under one metal beat predicting none, though for electrons only narrowly without the gaps of over 5 eV, but those between two metals on one substrate didn't: they were 0.44 eV off against 0.38, though 70% of those measured at 0.2 eV or more had the right sign. The works were compared with those of 62 pairs, mostly from liquid drops on ceramics or glass and then raised by 28% (the median by which the solid metals' calculated surface energies exceed their liquids' measured surface tensions), and were 0.76 J/m² too high on average, most of all on nitrides, SiC and diamond, and their differences were worse than predicting none (1.04 against 0.54 J/m²). The dipole is unchecked. Where two metals' barriers were calculated to differ by 0.65 eV or more, the measured difference was typically a third of that, so a ranking of metals is the calculation's, and may not hold in real contacts. The 25 electron barriers that were calculated at 0.6 eV or less, with 1.5 eV or more for holes, were 0.5 eV too low on average. About a fifth of the library was added after this comparison: most of its magnets, ordered alloys and semimetals, every crystal of over 24 atoms, and those with Pr, Nd or a noble gas. Eleven electron barriers with those metals, seven of them Cr's, were then 0.77 eV off, or 0.43 without Cr on BN, which was 2.2 eV too low. Three more were stopped unfinished.", "properties": {"electron barrier": {"bar": "missed, with an error in a change of substrate of 0.63 eV, against a bar of 0.40 and 1.31 for predicting no change", "least_change_taken_as_resolved": "0.65 eV"}, "hole barrier": {"bar": "missed, with an error in a change of substrate of 0.80 eV, against a bar of 0.40 and 1.71 for predicting no change", "least_change_taken_as_resolved": "0.8 eV"}}, "failed": {"a barrier's change between two metals on one substrate": "an error of 0.44 eV, against a bar of 0.40 and 0.38 for predicting no change", "work of separation": "an error in a change of 1.04 J/m², against a bar of 0.45 and 0.54 for predicting no change"}}, "known_limit": "Against measurements of liquid metals on crystals with a gap, this method's works of separation did worse than predicting no change. They are those of ideal, clean faces, and can be many times the measured ones, above all on diamond, SiC and nitrides.", "warnings": ["Nothing tests how far the two crystals would react in time, or whether this interface could be grown. Other faces, endings or oxygen contents can give very different values."], "caution": "Some of these results are doubtful; see the notes after them.", "substrate": {"formula": "WS2", "space_group": "P6_3/mmc", "lattice_lengths_A": [3.167, 3.167, 12.419], "face": "(0001)", "cells_in_the_ending": 1, "outer_planes_before_relaxing": "S, W at 1.6 Å", "on_the_relaxed_bare_face": "each element's outermost atom lies at a depth of 0.0 Å for S and 1.6 Å for W", "hse06_gap_eV": 1.5, "r2scan_rvv10_gap_without_spin_orbit_coupling_eV": 1.11, "spin_orbit_coupling_included": true, "bare_ionisation_energy_eV": 5.46, "bare_electron_affinity_eV": 3.95}, "film": {"formula": "ScAl3", "space_group": "Pm-3m", "lattice_lengths_A": [4.079, 4.079, 4.079], "face": "(111)", "cells_in_the_ending": 1, "outer_planes_before_relaxing": "ScAl₃, ScAl₃ at 2.4 Å", "on_the_relaxed_bare_face": "each element's outermost atom lies at a depth of 0.0 Å for Al and 0.3 Å for Sc", "note": "The lattice lengths are the unstrained crystal's, and the bare levels the strained film's.", "bare_work_function_eV": 4.45}, "fit": "1 cell of ScAl₃(111) on 3 of WS₂(0001), with [1-10] along [1-100], in 26.1 Å² and 56 atoms; the film is strained by −4.9% and −4.9% in the plane and +2.0% along its normal", "values": {"electron_barrier_eV": 0.36, "hole_barrier_eV": 1.15, "work_of_separation_J_per_m2": 0.34, "shortest_distance_across_A": 2.64, "interface_dipole_eV": 0.14}, "standard_errors": {}, "definitions": {"electron_barrier_eV": "The substrate's conduction edge less the Fermi level.", "hole_barrier_eV": "The Fermi level less the substrate's valence edge.", "work_of_separation_J_per_m2": "The energy to part the interface into two relaxed slabs, with the film still strained.", "shortest_distance_across_A": "The shortest distance between an atom of the substrate and one of the film.", "interface_dipole_eV": "How far joining raises the film's levels against the substrate's, from where a common vacuum level puts them."}, "search": ["the learned potential PET-MAD, with D3's dispersion, relaxed 32 placings, and has a work of separation of 1.06 J/m² for this one", "WS₂ ends, before relaxing and in one cell of its face, in S, W at 1.6 Å", "ScAl₃ ends, before relaxing and in one cell of its face, in ScAl₃, ScAl₃ at 2.4 Å"], "other_endings": [], "bonding": "shortest distance across 2.64 Å (Sc–S, the film's atom first); contacts within 1.17 times their covalent radii and 0.7 Å of both atoms' shortest: Sc–S 11.5 per nm² at 2.64–2.66 Å", "structure": {"cell_A": [[0.0, 5.486, 0.0], [-4.751, -2.743, 0.0], [0.0, 0.0, 48.0]], "symbols": "S W S S W S S W S S W S S W S S W S S W S S W S S W S S W S S W S S W S Sc Al Al Al Sc Al Al Al Sc Al Al Al Sc Al Al Al Sc Al Al Al", "substrate_atoms": 36, "positions_from_the_learned_potential_A": [[-1.58, 0.91, 7.08], [-3.17, 1.83, 8.64], [-1.58, 0.91, 10.2], [-3.17, 1.83, 13.26], [-1.58, 0.91, 14.82], [-3.17, 1.83, 16.38], [-1.58, 0.91, 19.47], [-3.17, 1.83, 21.03], [-1.58, 0.91, 22.59], [-3.16, 1.83, 25.63], [-1.58, 0.91, 27.2], [-3.19, 1.83, 28.78], [-3.17, 3.66, 7.08], [-0.0, 1.83, 8.64], [-3.17, 3.66, 10.2], [-4.75, -0.91, 13.26], [-3.17, -1.83, 14.82], [-4.75, -0.91, 16.38], [-3.17, -1.83, 19.47], [-4.75, -0.91, 21.03], [-3.17, -1.83, 22.59], [-0.0, 1.82, 25.63], [-3.17, 3.66, 27.2], [-4.74, -0.9, 28.78], [-4.75, 0.91, 7.08], [-1.58, 4.57, 8.64], [-4.75, 0.91, 10.2], [-1.58, 4.57, 13.26], [-0.0, 3.66, 14.82], [-1.58, 4.57, 16.38], [-0.0, 3.66, 19.47], [-1.58, 4.57, 21.03], [-0.0, 3.66, 22.59], [-1.58, -0.91, 25.63], [-4.75, 0.91, 27.2], [-1.58, 4.55, 28.77], [-4.74, 0.92, 40.77], [-2.37, 2.3, 40.92], [-2.37, -0.46, 40.92], [-4.73, -1.82, 40.92], [-1.57, 0.92, 38.39], [-3.95, -0.46, 38.45], [-3.95, 2.29, 38.45], [-1.58, 3.66, 38.45], [-3.16, 3.66, 36.04], [-0.78, 5.03, 36.04], [-0.78, 2.29, 36.04], [-3.16, 0.91, 36.04], [-4.74, 0.91, 33.7], [-2.36, 2.28, 33.6], [-2.36, -0.45, 33.6], [-0.0, 0.91, 33.6], [-1.58, 0.91, 30.91], [-3.94, -0.49, 31.3], [-3.93, 2.31, 31.3], [-1.61, 3.66, 31.31]], "relaxed_positions_A": [[-1.58, 0.91, 7.08], [-3.17, 1.83, 8.64], [-1.58, 0.91, 10.2], [-3.17, 1.83, 13.26], [-1.58, 0.91, 14.82], [-3.17, 1.83, 16.38], [-1.58, 0.91, 19.47], [-3.17, 1.83, 21.03], [-1.58, 0.91, 22.59], [-3.17, 1.83, 25.58], [-1.59, 0.91, 27.14], [-3.19, 1.83, 28.74], [-3.17, 3.66, 7.08], [-0.0, 1.83, 8.64], [-3.17, 3.66, 10.2], [-4.75, -0.91, 13.26], [-3.17, -1.83, 14.82], [-4.75, -0.91, 16.38], [-3.17, -1.83, 19.47], [-4.75, -0.91, 21.03], [-3.17, -1.83, 22.59], [-0.01, 1.82, 25.58], [-3.17, 3.66, 27.15], [-4.74, -0.9, 28.73], [-4.75, 0.91, 7.08], [-1.58, 4.57, 8.64], [-4.75, 0.91, 10.2], [-1.58, 4.57, 13.26], [0.0, 3.66, 14.82], [-1.58, 4.57, 16.38], [0.0, 3.66, 19.47], [-1.58, 4.57, 21.03], [0.0, 3.66, 22.59], [-1.59, -0.91, 25.58], [-4.75, 0.91, 27.15], [-1.58, 4.55, 28.74], [-4.75, 0.91, 41.43], [-2.38, 2.29, 41.58], [-2.38, -0.47, 41.58], [-4.74, -1.84, 41.58], [-1.58, 0.91, 39.05], [-3.96, -0.47, 39.11], [-3.96, 2.28, 39.11], [-1.59, 3.65, 39.11], [-3.17, 3.65, 36.7], [-0.79, 5.02, 36.7], [-0.79, 2.28, 36.7], [-3.17, 0.9, 36.7], [-4.74, 0.91, 34.42], [-2.36, 2.27, 34.17], [-2.36, -0.46, 34.17], [0.0, 0.91, 34.17], [-1.58, 0.9, 30.64], [-3.94, -0.45, 31.85], [-3.98, 2.27, 31.85], [-1.57, 3.64, 31.85]], "largest_force_eV_per_A": 0.021}, "notes_on_the_results": {"warnings": ["The joined cell has rearranged, moving an atom of Sc in ScAl₃ by 1.3 Å, and another search could end elsewhere."]}, "run_times": ["structure search with the learned potential PET-MAD and D3 (56 atoms): 132 s on 16 vCPUs (AMD EPYC).", "r²SCAN+rVV10 potentials and edges of a bulk crystal in our DFT code (6 atoms): 7 s on 16 vCPUs (AMD EPYC).", "HSE06 band edges of a bulk crystal in our DFT code (6 atoms): 10 s on 16 vCPUs (AMD EPYC).", "r²SCAN+rVV10 relaxation of a slab in our DFT code, 3 runs (20 to 56 atoms): 31 to 185 s each on 16 vCPUs (AMD EPYC, Intel Xeon).", "r²SCAN+rVV10 single point of a slab in our DFT code, 3 runs (20 to 56 atoms): 13 to 77 s each on 16 vCPUs (AMD EPYC)."]}